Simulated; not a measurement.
{"reaction": "Si(OCH3)4 + N2H4 → Si(NHNH2)(OCH3)3 + CH3OH", "what": "Protolysis in the gas: the NH2NH of N2H4 takes the place of CH3O on Si, and that leaves with its H.", "about": "One reaction of two uncharged molecules in the gas. The first is a precursor for atomic layer or chemical vapour deposition, a fragment of one or the product of its earlier exchanges, and the other a co-reactant, etchant, by-product or radical that it may meet. Such reactions run where doses overlap, and are only analogues of those on a surface. The reaction was listed by rule, so the same pair may react faster in another way, and its molecules may never have been made. Each is taken as a monomer, though some, such as BH3 and many of Al's, dimerise. Formulas show which atoms are joined, and no multiple bonds.", "method": {"program": "PySCF 2.15.1, in Gaussian basis sets with density fitting. Elements beyond Kr have scalar-relativistic core potentials, and lighter ones no relativity.", "search": "The learned potential OrbMol-v2 searched each molecule's shapes, conformers and spins. It sought the path from random guesses with the bonds half made, and by drawing the free molecules together, and followed each saddle down on both sides. Isomers of one complex are taken to interconvert freely.", "structures": "The lowest few forms of each molecule and the lowest path's saddles were relaxed in ωB97X-D3(BJ), in def2-TZVP with def2-SVP on C and H. So were that path's intermediates, and the reactants' complex and the deepest one where the potential binds them by over 34 kJ/mol, in one whole spin. That functional also gave the harmonic vibrations (by finite differences), the dipoles, the Mayer bond orders and the Hirshfeld charges, whose free atoms are spherical, spin-restricted Hartree–Fock ones.", "energies": "Single points on those structures in def2-TZVPD, with no counterpoise correction. ωB97M-V is the main method, and each molecule has the spin that is lowest in it. Open shells are unrestricted, and so is a singlet saddle, pair's complex or molecule with a partly filled d shell, where ωB97X-D3(BJ) finds that lower. Those states were tested for stability only in that functional, from which the others start. The d⁰ molecules of Cr, Ru and Os were tested too, unless a doubt says otherwise, but are taken as open shells only where all four functionals prefer that by 8 kJ/mol or more, since exact exchange favours it. Other singlet molecules are restricted and untested. r²SCAN has no exact exchange, and usually puts barriers too low. Spin–orbit coupling is left out, but for the levels of free O, OH and halogen atoms, which are from separate first-order PBE0 runs in our DFT code.", "CCSD(T)": "On restricted Hartree–Fock orbitals with a frozen core, in def2-TZVPP, plus MP2's change on going to def2-QZVPP. It isn't extrapolated to a complete basis. Transition metals' outer s and p shells, and the d shells of Ga to Br and In to I, are correlated in these valence bases with no counterpoise correction, which overbinds their saddles and complexes (by up to 26 kJ/mol, or 39%, in a few tests in MP2).", "thermal_terms": "Ideal gases at 1 bar, of rigid rotors with unscaled harmonic vibrations, each in one conformer. The entropy of modes under about 100 cm⁻¹ is damped by Grimme's formula. All the methods share these terms.", "rates": "Transition-state theory from the free reactants over each saddle, with Eckart's tunnelling. That is in series with their meeting, as hard spheres 5 Å across, and with the products' parting, by detailed balance with such a meeting (or for a single product, with its falling apart at kT/h). They're forward rates, in the limit of high pressure, with any complex in a steady state. An error of 10 kJ/mol changes one eightfold at 300 °C. The shared entropies' error can be tenfold too, and isn't in the spread."}, "known_errors": ["Against measurements on small molecules, ωB97M-V missed three of our five marks. Its reaction enthalpies are off by 7 kJ/mol on average (8%) in 27 cases with no transition metal, which passed, and by 20 (24%) in 14 with one, which missed. Its 16 rates of abstraction are off threefold on average, which passed. Its 12 other rates are off twentyfold, and their changes between like cases by 106%, which missed. The worst are its only two of transition metals: Ti(NMe2)4 with NH3 is ten million times too slow, for no known reason, and Fe(CO)4 with H2, which changes spin, 20,000 times too fast. Its 20 activation energies are off by 7 kJ/mol (42%), which missed. In that order CCSD(T), which lacks that Ti case, is off by 6%, 16%, elevenfold, eightfold and 21%. Four more cases have no calculated rate. Nearly all the rates are of silanes and germanes, and none is of Mo, W, Ru, Rh or Ir, nor of an exchange between centres, a silylation, an addition to an oxo or a transfer of O.", "In 47 random cases with a rate, most of them small, a separate search from other random starts gave one over ten times higher in 1 (2%), by 300,000 times, and over ten times lower in 2.", "DFT refines only the potential's lowest saddle for a stage, unless that fails. "], "molecules": {"Si(OCH3)4": {"spin": "singlet", "reacting_bonds": ["Si–O 1.63 Å, order 1.21"], "charges_e": ["Si +0.55"], "dipole_D": 0.01, "symmetry_number": 2}, "N2H4": {"spin": "singlet", "reacting_bonds": ["H–N 1.02 Å, order 0.99"], "dipole_D": 2.04, "symmetry_number": 2}, "Si(NHNH2)(OCH3)3": {"spin": "singlet", "reacting_bonds": ["Si–N 1.70 Å, order 1.22; summed over that group's 2 donor atoms, 1.29"], "charges_e": ["Si +0.52"], "dipole_D": 0.95, "symmetry_number": 1}, "CH3OH": {"spin": "singlet", "reacting_bonds": ["H–O 0.96 Å, order 0.98"], "dipole_D": 1.78, "symmetry_number": 1}}, "reaction_enthalpy_at_298_K_kJ_mol": {"ωB97M-V": 49.5, "PW6B95-D3(BJ)": 49.7, "PBE0-D3(BJ)": 45.8, "r²SCAN-D4": 50.1, "CCSD(T)": 51.5, "range": "5.7 kJ/mol, 12% of their mean size", "signs": "agree"}, "of_which_zero_point_kJ_mol": -2.8, "reaction_entropy_at_298_K_J_mol_K": 14.4, "ωB97M-V_reaction_free_energy_at_1_bar_kJ_mol": {"100 °C": 43.9, "200 °C": 41.9, "300 °C": 39.9, "400 °C": 37.7}, "paths": [{"whole_spin": "singlet", "tries": 200, "path": "The lowest found. A lower one may exist.", "stages": [{"saddle_between": "the reactants' complex and the products' complex, by descents on the potential, whose saddle is like this one", "imaginary_mode_cm-1": "1111i", "enthalpy_over_the_free_reactants_at_298_K_kJ_mol": {"ωB97M-V": 103.7, "PW6B95-D3(BJ)": 104.3, "PBE0-D3(BJ)": 95.2, "r²SCAN-D4": 91.8, "range": "12.5 kJ/mol, 13% of their mean size", "signs": "agree"}, "of_which_zero_point_kJ_mol": -1.7, "entropy_at_298_K_J_mol_K": -188.0, "parting": ["Si–O 1.99 Å, order 0.63", "H–N 1.28 Å, order 0.48"], "forming": ["Si–N 1.85 Å, order 0.87; summed over that group's 2 donor atoms, 0.94", "H–O 1.21 Å, order 0.46"], "charge_on_the_first_reactants_atoms_e": -0.15, "structure_Å": "C 0.00 0.00 0.00; H 0.14 0.66 0.87; H 0.75 -0.81 0.05; H 0.17 0.59 -0.91; O -1.32 -0.51 -0.04; Si -1.86 -1.85 0.76; O -3.60 -1.58 -0.18; C -3.93 -0.54 -1.08; H -4.96 -0.69 -1.45; H -3.89 0.43 -0.56; H -3.24 -0.50 -1.93; O -0.44 -2.53 1.37; C 0.15 -2.13 2.58; H 1.18 -2.53 2.62; H 0.20 -1.03 2.69; H -0.41 -2.52 3.45; O -2.63 -1.70 2.21; C -3.79 -0.94 2.49; H -3.83 -0.79 3.58; H -4.70 -1.46 2.15; H -3.75 0.05 2.00; N -2.14 -4.63 0.35; H -1.44 -4.56 1.08; H -3.04 -4.75 0.80; N -2.17 -3.34 -0.29; H -1.56 -3.38 -1.10; H -3.23 -2.67 -0.54"}], "lowest_complexes_found": [{"what": "the products' complex", "enthalpy_over_the_free_reactants_at_298_K_kJ_mol": {"ωB97M-V": 19.6, "PW6B95-D3(BJ)": 22.9, "PBE0-D3(BJ)": 14.9, "r²SCAN-D4": 18.8, "range": "8.0 kJ/mol, 42% of their mean size", "signs": "agree"}, "entropy_at_298_K_J_mol_K": -139.5, "parting": ["Si–O 3.77 Å, order 0.00", "H–N 2.99 Å, order 0.00"], "forming": ["Si–N 1.70 Å, order 1.24; summed over that group's 2 donor atoms, 1.31", "H–O 0.97 Å, order 0.96"], "charge_on_the_first_reactants_atoms_e": -0.02}]}], "rates": {"°C": [100, 200, 300, 400], "log10_rate_constant_cm3_per_molecule_and_s": {"ωB97M-V": [-30.3, -27.0, -24.9, -23.3], "PW6B95-D3(BJ)": [-30.3, -27.1, -24.9, -23.3], "PBE0-D3(BJ)": [-29.1, -26.1, -24.1, -22.6], "r²SCAN-D4": [-28.6, -25.7, -23.8, -22.3], "range": [1.7, 1.4, 1.1, 1.0]}, "ωB97M-V_log10_chance_per_collision": [-20.9, -17.7, -15.6, -14.0], "ωB97M-V_limited_at_300_°C_by": "a saddle", "ωB97M-V_tunnelling_factor_at_the_highest_saddle": [2.4, 1.7, 1.4, 1.3]}, "run_times": ["search over shapes, conformers and spins, with the learned potential OrbMol-v2, 4 runs (6 to 21 atoms): 12 to 131 s each on 4 vCPUs (AMD EPYC).", "ωB97X-D3(BJ) relaxations and vibrations, and single points in four functionals, in PySCF, 2 runs (21 atoms): 1,217 to 1,901 s each on 8 vCPUs (AMD EPYC, Intel Xeon).", "ωB97X-D3(BJ) relaxations and vibrations, and single points in four functionals, in PySCF, 2 runs (6 atoms): 31 to 35 s each on 4 vCPUs (AMD EPYC).", "search for a reaction's path, with the learned potential OrbMol-v2, 2 runs (27 atoms): 1,357 to 1,379 s each on 16 vCPUs (AMD EPYC).", "ωB97X-D3(BJ) saddle search and vibrations, and single points in four functionals, in PySCF (27 atoms): 3,579 s on 16 vCPUs (Intel Xeon).", "ωB97X-D3(BJ) relaxation of a complex, its vibrations, and single points in four functionals, in PySCF (27 atoms): 1,540 s on 16 vCPUs (AMD EPYC).", "CCSD(T) in a triple-zeta basis, and MP2 in that and a quadruple-zeta one, in PySCF, 2 runs (21 atoms): 3,160 to 8,175 s each on 32 vCPUs (AMD EPYC).", "CCSD(T) in a triple-zeta basis, and MP2 in that and a quadruple-zeta one, in PySCF, 2 runs (6 atoms): 21 to 22 s each on 4 vCPUs (AMD EPYC)."]}